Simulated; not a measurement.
{"material": "Pm-3m HfRu(111) on P6₃/mmc BaAgP(0001)", "family": "metals on semiconductors and insulators", "design": {"substrate": "BaAgP", "film": "HfRu", "fit": 1}, "method": "One abrupt interface between two stoichiometric slabs in vacuum, at 0 K, with the film strained to the substrate. Indices are on the axes of each space group's standard setting. Each crystal was relaxed beforehand in r²SCAN+rVV10 in VASP. The learned potential PET-MAD ranked its faces and endings, and with D3 chose the arrangement, and but for magnetic metals and some other magnets set the film's thinning and inner displacements and each slab's far face, which DFT holds as they are. r²SCAN+rVV10 in our DFT code (PAW, 480 eV, dipole correction) relaxed up to 6 Å on each side of the interface, and the same atoms of each slab alone, for up to three pairs of endings. The values are those of the pair with the highest work of separation less the cost of its two cuts, which is the potential's less what the bare slabs gain in DFT. Band edges are those of the unstrained bulk crystals in HSE06, plus any spin–orbit shift from r²SCAN in VASP, lined up by the atoms' potentials in each slab's middle, and followed to the interface along any field there.", "check_against_measurements": {"summary": "The barriers were compared with published measurements on 249 pairs, whatever face was measured and with a pair's two barriers related by its measured gap, and were 0.45 eV off for electrons and 0.53 for holes (root mean square), with the largest misses on wide gaps. Their differences between two substrates under one metal beat predicting none, though for electrons only narrowly without the gaps of over 5 eV, but those between two metals on one substrate didn't: they were 0.44 eV off against 0.38, though 70% of those measured at 0.2 eV or more had the right sign. The works were compared with those of 62 pairs, mostly from liquid drops on ceramics or glass and then raised by 28% (the median by which the solid metals' calculated surface energies exceed their liquids' measured surface tensions), and were 0.76 J/m² too high on average, most of all on nitrides, SiC and diamond, and their differences were worse than predicting none (1.04 against 0.54 J/m²). The dipole is unchecked. Where two metals' barriers were calculated to differ by 0.65 eV or more, the measured difference was typically a third of that, so a ranking of metals is the calculation's, and may not hold in real contacts. The 25 electron barriers that were calculated at 0.6 eV or less, with 1.5 eV or more for holes, were 0.5 eV too low on average. About a fifth of the library was added after this comparison: most of its magnets, ordered alloys and semimetals, every crystal of over 24 atoms, and those with Pr, Nd or a noble gas. Eleven electron barriers with those metals, seven of them Cr's, were then 0.77 eV off, or 0.43 without Cr on BN, which was 2.2 eV too low. Three more were stopped unfinished.", "properties": {"electron barrier": {"bar": "missed, with an error in a change of substrate of 0.63 eV, against a bar of 0.40 and 1.31 for predicting no change", "least_change_taken_as_resolved": "0.65 eV"}, "hole barrier": {"bar": "missed, with an error in a change of substrate of 0.80 eV, against a bar of 0.40 and 1.71 for predicting no change", "least_change_taken_as_resolved": "0.8 eV"}}, "failed": {"a barrier's change between two metals on one substrate": "an error of 0.44 eV, against a bar of 0.40 and 0.38 for predicting no change", "work of separation": "an error in a change of 1.04 J/m², against a bar of 0.45 and 0.54 for predicting no change"}}, "known_limit": "Against measurements of liquid metals on crystals with a gap, this method's works of separation did worse than predicting no change. They are those of ideal, clean faces, and can be many times the measured ones, above all on diamond, SiC and nitrides.", "warnings": ["Nothing tests how far the two crystals would react in time, or whether this interface could be grown. Other faces, endings or oxygen contents can give very different values."], "caution": "Some of these results are doubtful; see the notes after them.", "substrate": {"formula": "BaAgP", "space_group": "P6_3/mmc", "lattice_lengths_A": [4.484, 4.484, 8.865], "face": "(0001)", "cells_in_the_ending": 2, "outer_planes_before_relaxing": "Ba, Ag₂P₂ at 2.2 Å", "on_the_relaxed_bare_face": "each element's outermost atom lies at a depth of 0.0 Å for Ba, 1.6 Å for Ag and 1.7 Å for P", "hse06_gap_eV": 0.73, "r2scan_rvv10_gap_without_spin_orbit_coupling_eV": 0.39, "spin_orbit_coupling_included": true, "bare_ionisation_energy_eV": 1.59, "bare_electron_affinity_eV": 0.85}, "film": {"formula": "HfRu", "space_group": "Pm-3m", "lattice_lengths_A": [3.219, 3.219, 3.219], "face": "(111)", "cells_in_the_ending": 1, "outer_planes_before_relaxing": "Ru, Hf at 0.9 Å, Ru at 1.9 Å, Hf at 2.8 Å", "on_the_relaxed_bare_face": "each element's outermost atom lies at a depth of 0.0 Å for Ru and 0.7 Å for Hf", "note": "The lattice lengths are the unstrained crystal's, and the bare levels the strained film's.", "bare_work_function_eV": 4.17}, "fit": "2 cells of HfRu(111) on 2 of BaAgP(0001), with [10-1] along [11-20], in 34.8 Å² and 58 atoms; the film is strained by −1.5% and −1.5% in the plane and +1.7% along its normal", "values": {"electron_barrier_eV": 0.53, "hole_barrier_eV": 0.21, "work_of_separation_J_per_m2": 2.15, "shortest_distance_across_A": 2.44, "interface_dipole_eV": 2.79}, "standard_errors": {}, "definitions": {"electron_barrier_eV": "The substrate's conduction edge less the Fermi level.", "hole_barrier_eV": "The Fermi level less the substrate's valence edge.", "work_of_separation_J_per_m2": "The energy to part the interface into two relaxed slabs, with the film still strained.", "shortest_distance_across_A": "The shortest distance between an atom of the substrate and one of the film.", "interface_dipole_eV": "How far joining raises the film's levels against the substrate's, from where a common vacuum level puts them."}, "search": ["the learned potential PET-MAD, with D3's dispersion, relaxed 32 placings of 2 pairs of endings, and has a work of separation of 2.13 J/m² for this one", "BaAgP(0001) is made neutral by a partly filled outer plane, and ends, before relaxing and in 2 cells of its face, in Ba, Ag₂P₂ at 2.2 Å", "HfRu ends, before relaxing and in one cell of its face, in Ru, Hf at 0.9 Å, Ru at 1.9 Å, Hf at 2.8 Å"], "other_endings": ["in the same DFT with HfRu ending in Hf, Ru at 0.9 Å, Hf at 1.9 Å, Ru at 2.8 Å, which ranks 0.30 J/m² behind: electron barrier 0.67 eV, hole barrier 0.06 eV, dipole +1.69 eV and work of separation 1.84 J/m², with a bare work function of 3.22 eV for HfRu and Hf–P nearest across (its joined cell's furthest atom, of Ag, moved 1.82 Å; less sure, for charge in r²SCAN's own bands, states deep in a bare slab's gap and a rearranged joined cell)"], "bonding": "shortest distance across 2.44 Å (Ru–P, the film's atom first); contacts within 1.17 times their covalent radii and 0.7 Å of both atoms' shortest: Ru–P 2.9 per nm² at 2.44 Å, Ru–Ag 8.6 per nm² at 2.82–3.06 Å, Hf–Ag 5.7 per nm² at 2.88–2.98 Å, Ru–Ba 5.7 per nm² at 2.91–3.41 Å, Hf–Ba 5.7 per nm² at 3.44 Å", "structure": {"cell_A": [[4.484, 0.0, 0.0], [0.0, 7.766, 0.0], [0.0, 0.0, 48.0]], "symbols": "Ba Ag P Ag P Ba Ba Ag P Ag P Ba Ba Ag P Ag P Ba Ba Ag P Ag P Ba Ba Ag P Ag P Ba Hf Ru Hf Ru Hf Ru Hf Ru Hf Ru Hf Ru Hf Ru Hf Ru Hf Ru Hf Ru Hf Ru Hf Ru Hf Ru Hf Ru", "substrate_atoms": 30, "positions_from_the_learned_potential_A": [[4.48, 0.08, 6.81], [2.24, 1.42, 8.71], [2.24, 6.47, 8.5], [4.48, 5.01, 8.45], [4.48, 2.54, 8.85], [4.48, 7.72, 10.87], [2.24, 3.93, 10.84], [2.24, 6.47, 13.07], [2.24, 1.29, 13.07], [4.48, 2.59, 13.07], [0.0, 5.18, 13.07], [0.0, 0.0, 15.29], [2.24, 3.88, 15.29], [2.24, 1.29, 17.51], [2.24, 6.47, 17.51], [0.0, 5.18, 17.51], [4.48, 2.59, 17.51], [0.0, 0.0, 19.72], [2.24, 3.88, 19.72], [2.24, 6.47, 21.94], [2.24, 1.29, 21.94], [4.48, 2.59, 21.94], [0.0, 5.18, 21.94], [4.48, 0.04, 24.17], [2.23, 3.85, 24.14], [2.24, 1.02, 27.03], [2.25, 6.57, 25.99], [0.01, 6.76, 27.44], [0.01, 2.27, 26.53], [2.25, 4.1, 27.57], [0.01, 5.15, 41.19], [2.26, 6.44, 40.24], [0.01, 7.73, 39.46], [0.01, 5.14, 38.46], [2.25, 6.44, 37.51], [0.01, 7.74, 36.55], [0.01, 5.15, 35.6], [2.25, 6.44, 34.65], [0.01, 7.73, 33.69], [0.01, 5.14, 32.76], [2.25, 6.45, 31.79], [0.01, 7.73, 30.95], [0.01, 5.16, 29.94], [2.25, 6.54, 29.12], [2.25, 1.27, 41.19], [0.01, 2.56, 40.24], [2.25, 3.85, 39.46], [2.25, 1.26, 38.46], [0.01, 2.56, 37.51], [2.25, 3.85, 36.55], [2.25, 1.26, 35.6], [0.01, 2.56, 34.65], [2.25, 3.85, 33.69], [2.25, 1.27, 32.78], [0.01, 2.54, 31.78], [2.25, 3.85, 30.91], [2.25, 1.25, 29.9], [0.01, 2.41, 28.97]], "relaxed_positions_A": [[4.48, 0.08, 6.81], [2.24, 1.42, 8.71], [2.24, 6.47, 8.5], [4.48, 5.01, 8.45], [4.48, 2.54, 8.85], [4.48, 7.72, 10.87], [2.24, 3.93, 10.84], [2.24, 6.47, 13.07], [2.24, 1.29, 13.07], [4.48, 2.59, 13.07], [0.0, 5.18, 13.07], [0.0, 0.0, 15.29], [2.24, 3.88, 15.29], [2.24, 1.29, 17.51], [2.24, 6.47, 17.51], [0.0, 5.18, 17.51], [4.48, 2.59, 17.51], [0.0, 0.0, 19.72], [2.24, 3.88, 19.72], [2.24, 6.47, 21.94], [2.24, 1.29, 21.94], [4.48, 2.59, 21.94], [0.0, 5.18, 21.94], [4.49, 0.05, 24.17], [2.24, 3.87, 24.1], [2.25, 1.0, 27.06], [2.25, 6.57, 26.03], [0.0, 6.79, 27.46], [0.0, 2.25, 26.61], [2.25, 4.08, 27.56], [0.01, 5.11, 41.22], [2.26, 6.4, 40.27], [0.01, 7.7, 39.48], [0.01, 5.11, 38.48], [2.25, 6.4, 37.53], [0.01, 7.7, 36.57], [0.01, 5.11, 35.62], [2.25, 6.4, 34.68], [0.01, 7.7, 33.72], [0.01, 5.11, 32.8], [2.25, 6.41, 31.82], [0.01, 7.7, 30.99], [0.01, 5.14, 29.95], [2.25, 6.52, 29.15], [2.25, 1.23, 41.22], [0.01, 2.52, 40.27], [2.25, 3.81, 39.48], [2.25, 1.22, 38.48], [0.01, 2.52, 37.53], [2.25, 3.81, 36.57], [2.25, 1.23, 35.62], [0.01, 2.52, 34.68], [2.25, 3.81, 33.72], [2.25, 1.23, 32.81], [0.01, 2.52, 31.82], [2.25, 3.81, 30.96], [2.25, 1.21, 29.94], [0.01, 2.36, 29.04]], "largest_force_eV_per_A": 0.026}, "notes_on_the_results": {"warnings": ["The slab of BaAgP carries a field, by which its levels are put 0.16 eV lower at the interface than in its middle. The values are less sure for that.", "Alone, the slab of BaAgP has states deep in its gap, as a face that isn't fully reconstructed does. Its bare levels, the dipole and the work may therefore be far from a real surface's, and so may the line-up where the crystals hardly bond.", "The joined cell has rearranged, moving an atom of Ag in BaAgP by 2.0 Å, and another search could end elsewhere."]}, "run_times": ["structure search with the learned potential PET-MAD and D3 (58 atoms): 135 s on 16 vCPUs (AMD EPYC).", "r²SCAN+rVV10 potentials and edges of a bulk crystal in our DFT code (6 atoms): 8 s on 16 vCPUs (AMD EPYC).", "HSE06 band edges of a bulk crystal in our DFT code (6 atoms): 8 s on 16 vCPUs (AMD EPYC).", "r²SCAN+rVV10 relaxation of a slab in our DFT code (58 atoms): 512 s on 16 vCPUs (AMD EPYC).", "r²SCAN+rVV10 single point of a slab in our DFT code, 3 runs (30 to 58 atoms): 108 to 1,167 s each on 16 vCPUs (AMD EPYC).", "r²SCAN+rVV10 relaxation of a slab in our DFT code, 3 runs (28 to 30 atoms): 22 to 61 s each on 16 vCPUs (AMD EPYC).", "r²SCAN+rVV10 single point of a slab in our DFT code, 2 runs (28 atoms): 32 to 65 s each on 16 vCPUs (AMD EPYC, Intel Xeon).", "r²SCAN+rVV10 relaxation of a slab in our DFT code (58 atoms): 407 s on 16 vCPUs (AMD EPYC)."]}